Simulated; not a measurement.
{"formula": "Y2Rh6Si", "space_group": "Fm-3m", "property": "plasma frequency and Fermi velocity", "method": {"name": "r²SCAN", "program": "The DFT code and BoltzTraP2 26.3.1", "known_error": "In our tests on 28 metals, its plasma frequencies missed the measured ones by 13% in the median and were mostly too high, most of all in the magnets Fe and FeSn, at 1.7 and 2.6 times the measured."}, "notes": ["BoltzTraP2 interpolated the bands from 56 irreducible k-points. The sums over the Fermi surface are at 300 K, without spin–orbit coupling. The plasma frequency is Drude's, unscreened. All electrons are taken to have one mean free path λ, which isn't calculated. Correlations that make electrons heavier are left out."], "structure": {"cell": {"a": 8.391}, "sites": [["Y", "8c", 0.25, 0.25, 0.25], ["Rh", "24e", 0.2707, 0, 0], ["Si", "4a", 0, 0, 0]], "relaxed_in": "r²SCAN", "starting_structure": "a guess, made by putting other elements into another crystal's structure, and relaxing or resizing it with learned potentials"}, "values": {"plasma_frequency_eV": 4.41, "rms_fermi_velocity_1e5_m_per_s": 3.96, "resistivity_times_mean_free_path_1e-16_ohm_m2": 10.7}, "ground_state": {"method": "r²SCAN", "program": "dft", "energy_above_hull_meV_per_atom": 2, "magnetic_order": "none"}, "notes_on_the_results": {"notes": ["On their own k-mesh, these sums have 0.78 states per eV and atom at the Fermi level."]}, "run_times": {"this_property": ["r²SCAN single point with band energies, 2 runs (9 atoms, 7×7×7 k-mesh): 9 s (bands at 29 k-points) and 11 s (bands at 56 k-points) on 4 vCPUs (AMD EPYC).", "r²SCAN single point with band energies (9 atoms, 7×7×7 k-mesh, bands at 320 k-points): 13 s on 16 vCPUs (AMD EPYC).", "BoltzTraP2, band interpolation and Boltzmann transport, 2 runs (9 atoms, 9 bands): 5 s (29 irreducible k-points) and 6 s (56 irreducible k-points) on 4 vCPUs (Intel Xeon).", "Together these used 5.5 vCPU-minutes."]}}